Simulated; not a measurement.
{"material": "I4₁/amd Sn(110) on P4/nmm Bi₂OS₂(001)", "family": "metals on semiconductors and insulators", "design": {"substrate": "Bi2OS2", "film": "Sn", "fit": 1}, "method": "One abrupt interface between two stoichiometric slabs in vacuum, at 0 K, with the film strained to the substrate. Indices are on the axes of each space group's standard setting. Each crystal was relaxed beforehand in r²SCAN+rVV10 in VASP. The learned potential PET-MAD ranked its faces and endings, and with D3 chose the arrangement, and but for magnetic metals and some other magnets set the film's thinning and inner displacements and each slab's far face, which DFT holds as they are. r²SCAN+rVV10 in our DFT code (PAW, 480 eV, dipole correction) relaxed up to 6 Å on each side of the interface, and the same atoms of each slab alone, for up to three pairs of endings. The values are those of the pair with the highest work of separation less the cost of its two cuts, which is the potential's less what the bare slabs gain in DFT. Band edges are those of the unstrained bulk crystals in HSE06, plus any spin–orbit shift, lined up by the atoms' potentials in each slab's middle, and followed to the interface along any field there. The spin–orbit shifts of Bi₂OS₂ are HSE06's own, on that build. They're how far the whole zone's edges move, against the mean potential, when the coupling is turned on.", "check_against_measurements": {"summary": "The barriers were compared with published measurements on 249 pairs, whatever face was measured and with a pair's two barriers related by its measured gap, and were 0.45 eV off for electrons and 0.53 for holes (root mean square), with the largest misses on wide gaps. Their differences between two substrates under one metal beat predicting none, though for electrons only narrowly without the gaps of over 5 eV, but those between two metals on one substrate didn't: they were 0.44 eV off against 0.38, though 70% of those measured at 0.2 eV or more had the right sign. The works were compared with those of 62 pairs, mostly from liquid drops on ceramics or glass and then raised by 28% (the median by which the solid metals' calculated surface energies exceed their liquids' measured surface tensions), and were 0.76 J/m² too high on average, most of all on nitrides, SiC and diamond, and their differences were worse than predicting none (1.04 against 0.54 J/m²). The dipole is unchecked. Where two metals' barriers were calculated to differ by 0.65 eV or more, the measured difference was typically a third of that, so a ranking of metals is the calculation's, and may not hold in real contacts. The 25 electron barriers that were calculated at 0.6 eV or less, with 1.5 eV or more for holes, were 0.5 eV too low on average. About a fifth of the library was added after this comparison: most of its magnets, ordered alloys and semimetals, every crystal of over 24 atoms, and those with Pr, Nd or a noble gas. Eleven electron barriers with those metals, seven of them Cr's, were then 0.77 eV off, or 0.43 without Cr on BN, which was 2.2 eV too low. Three more were stopped unfinished.", "properties": {"electron barrier": {"bar": "missed, with an error in a change of substrate of 0.63 eV, against a bar of 0.40 and 1.31 for predicting no change", "least_change_taken_as_resolved": "0.65 eV"}, "hole barrier": {"bar": "missed, with an error in a change of substrate of 0.80 eV, against a bar of 0.40 and 1.71 for predicting no change", "least_change_taken_as_resolved": "0.8 eV"}}, "failed": {"a barrier's change between two metals on one substrate": "an error of 0.44 eV, against a bar of 0.40 and 0.38 for predicting no change", "work of separation": "an error in a change of 1.04 J/m², against a bar of 0.45 and 0.54 for predicting no change"}}, "known_limit": "Against measurements of liquid metals on crystals with a gap, this method's works of separation did worse than predicting no change. They are those of ideal, clean faces, and can be many times the measured ones, above all on diamond, SiC and nitrides.", "warnings": ["Nothing tests how far the two crystals would react in time, or whether this interface could be grown. Other faces, endings or oxygen contents can give very different values."], "caution": "Some of these results are doubtful; see the notes after them.", "substrate": {"formula": "Bi2OS2", "space_group": "P4/nmm", "lattice_lengths_A": [3.951, 3.951, 13.92], "face": "(001)", "cells_in_the_ending": 1, "outer_planes_before_relaxing": "S, Bi at 0.4 Å, S at 2.9 Å", "on_the_relaxed_bare_face": "each element's outermost atom lies at a depth of 0.0 Å for S, 0.4 Å for Bi and 5.4 Å for O", "hse06_gap_eV": 0.66, "r2scan_rvv10_gap_without_spin_orbit_coupling_eV": 1.16, "spin_orbit_coupling_included": true, "bare_ionisation_energy_eV": 5.45, "bare_electron_affinity_eV": 4.78}, "film": {"formula": "Sn", "space_group": "I4_1/amd", "lattice_lengths_A": [5.836, 5.836, 3.185], "face": "(110)", "cells_in_the_ending": 1, "outer_planes_before_relaxing": "Sn, Sn at 2.1 Å", "note": "The lattice lengths are the unstrained crystal's, and the bare levels the strained film's.", "bare_work_function_eV": 4.52}, "fit": "5 cells of Sn(110) on 4 of Bi₂OS₂(001), with [1-10] along [100], in 62.4 Å² and 110 atoms; the film is strained by −0.8% and −4.3% in the plane and +2.4% along its normal", "values": {"electron_barrier_eV": null, "hole_barrier_eV": null, "work_of_separation_J_per_m2": 0.42, "shortest_distance_across_A": 3.57, "interface_dipole_eV": null}, "standard_errors": {"electron_barrier_eV": null, "hole_barrier_eV": null, "interface_dipole_eV": null}, "definitions": {"electron_barrier_eV": "The substrate's conduction edge less the Fermi level.", "hole_barrier_eV": "The Fermi level less the substrate's valence edge.", "work_of_separation_J_per_m2": "The energy to part the interface into two relaxed slabs, with the film still strained.", "shortest_distance_across_A": "The shortest distance between an atom of the substrate and one of the film.", "interface_dipole_eV": "How far joining raises the film's levels against the substrate's, from where a common vacuum level puts them.", "standard_errors": "Rough allowances for tied endings, a field in a slab, charge in r²SCAN's bands or a semimetal's gap on the k-mesh. They aren't statistical, and leave out the method's own error."}, "search": ["the learned potential PET-MAD, with D3's dispersion, relaxed 32 placings, and has a work of separation of 0.38 J/m² for this one", "Bi₂OS₂ ends, before relaxing and in one cell of its face, in S, Bi at 0.4 Å, S at 2.9 Å", "Sn ends, before relaxing and in one cell of its face, in Sn, Sn at 2.1 Å"], "other_endings": [], "bonding": "shortest distance across 3.57 Å (Sn–Bi, the film's atom first); contacts within 1.17 times their covalent radii and 0.7 Å of both atoms' shortest: none", "structure": {"cell_A": [[-7.902, 0.0, 0.0], [-3.951, -7.902, 0.0], [0.0, 0.0, 51.84]], "symbols": "S Bi S Bi O O Bi S Bi S S Bi S Bi O O Bi S Bi S S Bi S Bi O O Bi S Bi S S Bi S Bi O O Bi S Bi S S Bi S Bi O O Bi S Bi S S Bi S Bi O O Bi S Bi S S Bi S Bi O O Bi S Bi S S Bi S Bi O O Bi S Bi S Sn Sn Sn Sn Sn Sn Sn Sn Sn Sn Sn Sn Sn Sn Sn Sn Sn Sn Sn Sn Sn Sn Sn Sn Sn Sn Sn Sn Sn Sn", "substrate_atoms": 80, "positions_from_the_learned_potential_A": [[-7.9, -1.97, 6.73], [-5.93, -3.95, 7.07], [-5.93, -3.95, 9.56], [-7.9, -1.98, 10.89], [-7.9, -3.95, 12.15], [-5.93, -1.98, 12.15], [-5.93, -3.95, 13.4], [-7.9, -1.98, 14.75], [-7.9, -1.98, 17.26], [-5.93, -3.95, 17.62], [-7.9, -1.98, 20.59], [-5.93, -3.95, 20.96], [-5.93, -3.95, 23.46], [-7.9, -1.98, 24.81], [-7.9, -3.95, 26.07], [-5.93, -1.98, 26.07], [-5.93, -3.95, 27.32], [-7.9, -1.98, 28.66], [-7.89, -1.98, 31.17], [-5.93, -3.95, 31.59], [-3.95, -1.97, 6.73], [-1.98, -3.95, 7.07], [-1.97, -3.95, 9.56], [-3.95, -1.98, 10.89], [-3.95, -3.95, 12.15], [-1.98, -1.98, 12.15], [-1.98, -3.95, 13.4], [-3.95, -1.98, 14.75], [-3.95, -1.98, 17.26], [-1.98, -3.95, 17.62], [-3.95, -1.98, 20.59], [-1.98, -3.95, 20.96], [-1.98, -3.95, 23.46], [-3.95, -1.98, 24.81], [-3.95, -3.95, 26.07], [-1.98, -1.98, 26.07], [-1.98, -3.95, 27.32], [-3.95, -1.98, 28.65], [-3.93, -1.97, 31.14], [-1.99, -3.95, 31.58], [-7.9, -5.92, 6.73], [-5.93, -7.9, 7.07], [-5.93, -7.9, 9.56], [-7.9, -5.93, 10.89], [-3.95, 0.0, 12.15], [-5.93, -5.93, 12.15], [-1.98, 0.0, 13.4], [-7.9, -5.93, 14.75], [-7.9, -5.93, 17.26], [-1.98, 0.0, 17.62], [-7.9, -5.93, 20.59], [-1.98, 0.0, 20.96], [-1.98, 0.0, 23.46], [-7.9, -5.93, 24.81], [-3.95, 0.0, 26.07], [-5.93, -5.93, 26.07], [-1.98, 0.0, 27.32], [-7.9, -5.93, 28.66], [-7.89, -5.92, 31.18], [-1.98, -0.0, 31.57], [-3.95, -5.92, 6.73], [-9.89, -7.9, 7.07], [-9.88, -7.9, 9.56], [-3.95, -5.93, 10.89], [0.0, 0.0, 12.15], [-9.88, -5.93, 12.15], [-5.93, 0.0, 13.4], [-3.95, -5.93, 14.75], [-3.95, -5.93, 17.26], [-5.93, 0.0, 17.62], [-3.95, -5.93, 20.59], [-5.93, 0.0, 20.96], [-5.93, 0.0, 23.46], [-3.95, -5.93, 24.81], [0.0, 0.0, 26.07], [-9.88, -5.93, 26.07], [-5.93, 0.0, 27.32], [-3.95, -5.93, 28.65], [-3.93, -5.93, 31.14], [-5.94, -0.0, 31.58], [-6.58, -4.21, 45.11], [-8.55, -5.01, 43.05], [-6.57, -5.78, 40.89], [-8.42, -3.92, 38.79], [-6.35, -4.14, 36.67], [-8.12, -5.65, 34.69], [-2.62, -2.63, 45.11], [-4.6, -3.43, 43.05], [-2.62, -4.2, 40.89], [-4.46, -2.33, 38.8], [-2.41, -2.58, 36.63], [-4.26, -4.06, 34.59], [-6.58, -1.05, 45.11], [-8.55, -1.85, 43.05], [-6.57, -2.62, 40.89], [-0.5, -0.76, 38.79], [-6.35, -0.97, 36.65], [-8.14, -2.47, 34.68], [-6.58, -7.37, 45.11], [-4.6, -0.27, 43.05], [-2.62, -1.04, 40.89], [-8.42, -7.07, 38.79], [-6.35, -7.32, 36.66], [-4.21, -0.9, 34.63], [-10.53, -5.79, 45.11], [-4.6, -6.59, 43.05], [-10.53, -7.36, 40.89], [-4.45, -5.5, 38.8], [-10.31, -5.72, 36.63], [-4.24, -7.21, 34.62]], "relaxed_positions_A": [[-7.9, -1.97, 6.73], [-5.93, -3.95, 7.07], [-5.93, -3.95, 9.56], [-7.9, -1.98, 10.89], [-7.9, -3.95, 12.15], [-5.93, -1.98, 12.15], [-5.93, -3.95, 13.4], [-7.9, -1.98, 14.75], [-7.9, -1.98, 17.26], [-5.93, -3.95, 17.62], [-7.9, -1.98, 20.59], [-5.93, -3.95, 20.96], [-5.93, -3.95, 23.46], [-7.9, -1.98, 24.81], [-7.9, -3.95, 26.07], [-5.93, -1.98, 26.07], [-5.93, -3.95, 27.32], [-7.91, -1.98, 28.66], [-7.9, -1.98, 31.17], [-5.99, -3.94, 31.51], [-3.95, -1.97, 6.73], [-1.98, -3.95, 7.07], [-1.97, -3.95, 9.56], [-3.95, -1.98, 10.89], [-3.95, -3.95, 12.15], [-1.98, -1.98, 12.15], [-1.98, -3.95, 13.4], [-3.95, -1.98, 14.75], [-3.95, -1.98, 17.26], [-1.98, -3.95, 17.62], [-3.95, -1.98, 20.59], [-1.98, -3.95, 20.96], [-1.98, -3.95, 23.46], [-3.95, -1.98, 24.81], [-3.95, -3.95, 26.07], [-1.98, -1.98, 26.07], [-1.98, -3.95, 27.32], [-3.96, -1.98, 28.65], [-3.95, -1.98, 31.14], [-2.05, -3.94, 31.51], [-7.9, -5.92, 6.73], [-5.93, -7.9, 7.07], [-5.93, -7.9, 9.56], [-7.9, -5.93, 10.89], [-3.95, 0.0, 12.15], [-5.93, -5.93, 12.15], [-1.98, 0.0, 13.4], [-7.9, -5.93, 14.75], [-7.9, -5.93, 17.26], [-1.98, 0.0, 17.62], [-7.9, -5.93, 20.59], [-1.98, 0.0, 20.96], [-1.98, 0.0, 23.46], [-7.9, -5.93, 24.81], [-3.95, 0.0, 26.07], [-5.93, -5.93, 26.07], [-1.98, 0.0, 27.32], [-7.91, -5.93, 28.66], [-7.9, -5.93, 31.16], [-2.05, 0.01, 31.49], [-3.95, -5.92, 6.73], [-9.89, -7.9, 7.07], [-9.88, -7.9, 9.56], [-3.95, -5.93, 10.89], [0.0, 0.0, 12.15], [-9.88, -5.93, 12.15], [-5.93, 0.0, 13.4], [-3.95, -5.93, 14.75], [-3.95, -5.93, 17.26], [-5.93, 0.0, 17.62], [-3.95, -5.93, 20.59], [-5.93, 0.0, 20.96], [-5.93, 0.0, 23.46], [-3.95, -5.93, 24.81], [0.0, 0.0, 26.07], [-9.88, -5.93, 26.07], [-5.93, 0.0, 27.32], [-3.95, -5.93, 28.66], [-3.95, -5.93, 31.15], [-5.99, 0.01, 31.52], [-6.53, -4.3, 45.17], [-8.51, -5.09, 43.1], [-6.53, -5.87, 40.94], [-8.38, -3.93, 38.88], [-6.33, -4.16, 36.67], [-8.1, -5.59, 34.71], [-2.58, -2.71, 45.17], [-4.55, -3.51, 43.1], [-2.58, -4.29, 40.94], [-4.44, -2.34, 38.89], [-2.39, -2.59, 36.68], [-4.18, -4.02, 34.65], [-6.53, -1.13, 45.17], [-8.51, -1.93, 43.1], [-6.53, -2.71, 40.94], [-0.47, -0.78, 38.88], [-6.33, -1.0, 36.65], [-8.13, -2.42, 34.71], [-6.53, -7.46, 45.17], [-4.55, -0.35, 43.1], [-2.58, -1.13, 40.94], [-8.39, -7.08, 38.88], [-6.34, -7.33, 36.69], [-4.15, -0.86, 34.68], [-10.48, -5.88, 45.17], [-4.55, -6.67, 43.1], [-10.48, -7.45, 40.94], [-4.43, -5.51, 38.89], [-10.3, -5.75, 36.66], [-4.2, -7.17, 34.67]], "largest_force_eV_per_A": 0.032}, "notes_on_the_results": {"warnings": ["In the joined cell, through much of the slab of Sn, some distances between neighbours have changed by about 0.4 Å beyond any strain, so it may no longer have the structure that is named.", "The comparison with measurements had no search of the whole zone, and took every spin–orbit shift from r²SCAN, so it doesn't test how the edges of Bi₂OS₂ are found here."], "why_null": "Values of electron_barrier_eV, hole_barrier_eV and interface_dipole_eV that aren't known to be sound are left out."}, "run_times": ["structure search with the learned potential PET-MAD and D3 (110 atoms): 116 s on 16 vCPUs (Intel Xeon).", "r²SCAN+rVV10 potentials and edges of a bulk crystal in our DFT code (10 atoms): 5 s on 16 vCPUs (AMD EPYC).", "HSE06 band edges of a bulk crystal in our DFT code (10 atoms): 9 s on 16 vCPUs (AMD EPYC).", "r²SCAN+rVV10 relaxation of a slab in our DFT code, 3 runs (30 to 110 atoms): 36 to 180 s each on 16 vCPUs (Intel Xeon).", "r²SCAN+rVV10 single point of a slab in our DFT code (110 atoms): 150 s on 60 vCPUs (Intel Xeon).", "r²SCAN+rVV10 single point of a slab in our DFT code, 2 runs (30 to 80 atoms): 53 to 122 s each on 16 vCPUs (Intel Xeon).", "HSE06 band edges of Bi₂OS₂, at listed points and over the zone, in our DFT code (10 atoms): 23 s on 16 vCPUs (Intel Xeon).", "HSE06 band edges of Bi₂OS₂ over the zone, without and with spin–orbit coupling, each started from r²SCAN, in our DFT code (10 atoms): 63 s on 16 vCPUs (Intel Xeon)."]}